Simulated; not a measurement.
{"material": "Fm-3m GdSb(100) on R-3m NaRhO₂(10-14)", "family": "metals on semiconductors and insulators", "design": {"substrate": "NaRhO2", "film": "GdSb", "fit": 1}, "method": "One abrupt interface between two stoichiometric slabs in vacuum, at 0 K, with the film strained to the substrate. Indices are on the axes of each space group's standard setting. Each crystal was relaxed beforehand in r²SCAN+rVV10 in VASP. The learned potential PET-MAD ranked its faces and endings, and with D3 chose the arrangement, and but for magnetic metals and some other magnets set the film's thinning and inner displacements and each slab's far face, which DFT holds as they are. r²SCAN+rVV10 in our DFT code (PAW, 480 eV, dipole correction) relaxed up to 6 Å on each side of the interface, and the same atoms of each slab alone, for up to three pairs of endings. The values are those of the pair with the highest work of separation less the cost of its two cuts, which is the potential's less what the bare slabs gain in DFT. Band edges are those of the unstrained bulk crystals in HSE06, plus any spin–orbit shift from r²SCAN in VASP, lined up by the atoms' potentials in each slab's middle, and followed to the interface along any field there.", "check_against_measurements": {"summary": "The barriers were compared with published measurements on 249 pairs, whatever face was measured and with a pair's two barriers related by its measured gap, and were 0.45 eV off for electrons and 0.53 for holes (root mean square), with the largest misses on wide gaps. Their differences between two substrates under one metal beat predicting none, though for electrons only narrowly without the gaps of over 5 eV, but those between two metals on one substrate didn't: they were 0.44 eV off against 0.38, though 70% of those measured at 0.2 eV or more had the right sign. The works were compared with those of 62 pairs, mostly from liquid drops on ceramics or glass and then raised by 28% (the median by which the solid metals' calculated surface energies exceed their liquids' measured surface tensions), and were 0.76 J/m² too high on average, most of all on nitrides, SiC and diamond, and their differences were worse than predicting none (1.04 against 0.54 J/m²). The dipole is unchecked. Where two metals' barriers were calculated to differ by 0.65 eV or more, the measured difference was typically a third of that, so a ranking of metals is the calculation's, and may not hold in real contacts. The 25 electron barriers that were calculated at 0.6 eV or less, with 1.5 eV or more for holes, were 0.5 eV too low on average. About a fifth of the library was added after this comparison: most of its magnets, ordered alloys and semimetals, every crystal of over 24 atoms, and those with Pr, Nd or a noble gas. Eleven electron barriers with those metals, seven of them Cr's, were then 0.77 eV off, or 0.43 without Cr on BN, which was 2.2 eV too low. Three more were stopped unfinished.", "properties": {"electron barrier": {"bar": "missed, with an error in a change of substrate of 0.63 eV, against a bar of 0.40 and 1.31 for predicting no change", "least_change_taken_as_resolved": "0.65 eV"}, "hole barrier": {"bar": "missed, with an error in a change of substrate of 0.80 eV, against a bar of 0.40 and 1.71 for predicting no change", "least_change_taken_as_resolved": "0.8 eV"}}, "failed": {"a barrier's change between two metals on one substrate": "an error of 0.44 eV, against a bar of 0.40 and 0.38 for predicting no change", "work of separation": "an error in a change of 1.04 J/m², against a bar of 0.45 and 0.54 for predicting no change"}}, "known_limit": "Against measurements of liquid metals on crystals with a gap, this method's works of separation did worse than predicting no change. They are those of ideal, clean faces, and can be many times the measured ones, above all on diamond, SiC and nitrides. Where our DFT code holds a lanthanide's 4f shell in the core, it uses pslibrary's PAW files with an added f projector. That projector was set by agreement with VASP, so a repeat in VASP isn't wholly independent. Our DFT code often warns that a k-mesh, which is shifted off Γ, lacks the crystal's symmetry. For 107 bulk crystals with that warning, the HSE06 gaps were within 0.1 eV of VASP's. Its effect on the slabs is untested.", "warnings": ["The 4f electrons of Gd are held in the core, as for a trivalent atom, by pslibrary's PAW files with an added f projector that was set by agreement with VASP.", "Nothing tests how far the two crystals would react in time, or whether this interface could be grown. Other faces, endings or oxygen contents can give very different values."], "caution": "Some of these results are doubtful; see the notes after them.", "substrate": {"formula": "NaRhO2", "space_group": "R-3m", "lattice_lengths_A": [3.111, 3.111, 15.156], "face": "(10-14)", "cells_in_the_ending": 1, "outer_planes_before_relaxing": "NaRhO₂, NaRhO₂ at 2.3 Å", "on_the_relaxed_bare_face": "each element's outermost atom lies at a depth of 0.0 Å for Na, 0.0 Å for O and 0.2 Å for Rh", "hse06_gap_eV": 3.25, "r2scan_rvv10_gap_without_spin_orbit_coupling_eV": 1.73, "spin_orbit_coupling_included": true, "bare_ionisation_energy_eV": 5.02, "bare_electron_affinity_eV": 1.77}, "film": {"formula": "GdSb", "space_group": "Fm-3m", "lattice_lengths_A": [6.228, 6.228, 6.228], "face": "(100)", "cells_in_the_ending": 1, "outer_planes_before_relaxing": "GdSb, GdSb at 3.1 Å", "on_the_relaxed_bare_face": "each element's outermost atom lies at a depth of 0.0 Å for Sb and 0.2 Å for Gd", "note": "The lattice lengths are the unstrained crystal's, and the bare levels the strained film's.", "bare_work_function_eV": 4.11}, "fit": "2 cells of GdSb(100) on 2 of NaRhO₂(10-14), with [010] along [20-2-1], in 38.6 Å² and 88 atoms; the film is strained by −0.1% and −0.5% in the plane and +0.3% along its normal", "values": {"electron_barrier_eV": 1.85, "hole_barrier_eV": 1.39, "work_of_separation_J_per_m2": 1.34, "shortest_distance_across_A": 2.3, "interface_dipole_eV": 0.48}, "standard_errors": {}, "definitions": {"electron_barrier_eV": "The substrate's conduction edge less the Fermi level.", "hole_barrier_eV": "The Fermi level less the substrate's valence edge.", "work_of_separation_J_per_m2": "The energy to part the interface into two relaxed slabs, with the film still strained.", "shortest_distance_across_A": "The shortest distance between an atom of the substrate and one of the film.", "interface_dipole_eV": "How far joining raises the film's levels against the substrate's, from where a common vacuum level puts them."}, "search": ["the learned potential PET-MAD, with D3's dispersion, relaxed 32 placings, and has a work of separation of 1.54 J/m² for this one", "NaRhO₂ ends, before relaxing and in one cell of its face, in NaRhO₂, NaRhO₂ at 2.3 Å", "GdSb ends, before relaxing and in one cell of its face, in GdSb, GdSb at 3.1 Å", "the potential has no spin, and was given Y in place of Gd"], "other_endings": [], "bonding": "shortest distance across 2.30 Å (Gd–O, the film's atom first); contacts within 1.17 times their covalent radii and 0.7 Å of both atoms' shortest: Gd–O 7.8 per nm² at 2.30–2.85 Å, Gd–Rh 5.2 per nm² at 2.77 Å, Sb–Rh 5.2 per nm² at 2.80 Å, Sb–Na 5.2 per nm² at 3.21 Å", "structure": {"cell_A": [[0.0, 6.199, 0.0], [-6.222, 0.0, 0.0], [0.0, 0.0, 43.2]], "symbols": "O Na Rh O O Na Rh O O Na Rh O O Na Rh O O Na Rh O O Na Rh O O Na Rh O O Na Rh O O Na Rh O O Na Rh O O Na Rh O O Na Rh O O Na Rh O O Na Rh O O Na Rh O O Na Rh O O Na Rh O O Na Rh O Gd Sb Gd Sb Gd Sb Gd Sb Gd Sb Gd Sb Gd Sb Gd Sb", "substrate_atoms": 72, "positions_from_the_learned_potential_A": [[-1.56, 1.68, 6.82], [-3.11, 6.12, 6.78], [-3.12, 2.98, 6.95], [-1.56, 4.36, 7.04], [-3.11, 3.2, 8.94], [-1.56, 1.43, 9.09], [-1.56, 4.56, 9.09], [-3.11, 5.9, 9.22], [-1.56, 4.76, 11.17], [-3.11, 3.03, 11.29], [-3.11, 6.12, 11.28], [-1.56, 1.29, 11.41], [-3.11, 0.13, 13.33], [-1.56, 4.59, 13.47], [-1.56, 1.49, 13.47], [-3.11, 2.85, 13.6], [-1.56, 1.7, 15.53], [-3.11, 6.15, 15.66], [-3.11, 3.05, 15.66], [-1.56, 4.41, 15.8], [-0.0, 3.26, 17.72], [-1.56, 1.52, 17.86], [-1.56, 4.62, 17.86], [-3.11, 5.97, 17.99], [-1.55, 4.8, 19.92], [-3.11, 3.07, 20.04], [-3.11, 6.16, 20.04], [-1.56, 1.33, 20.18], [-6.22, 0.15, 22.11], [-1.55, 4.58, 22.24], [-1.55, 1.53, 22.24], [-3.1, 2.89, 22.36], [-1.55, 1.66, 24.3], [-3.01, 6.11, 24.37], [-3.17, 2.93, 24.59], [-1.55, 4.17, 24.87], [-4.67, 1.68, 6.82], [-0.0, 6.12, 6.78], [-0.01, 2.98, 6.95], [-4.67, 4.36, 7.04], [-0.0, 3.2, 8.94], [-4.67, 1.43, 9.09], [-4.67, 4.56, 9.09], [-0.0, 5.9, 9.22], [-4.67, 4.76, 11.17], [-0.0, 3.03, 11.29], [-0.0, 6.12, 11.28], [-4.67, 1.29, 11.41], [-6.22, 0.13, 13.33], [-4.67, 4.59, 13.47], [-4.67, 1.49, 13.47], [-6.22, 2.85, 13.6], [-4.67, 1.7, 15.53], [-6.22, 6.15, 15.66], [-6.22, 3.05, 15.66], [-4.67, 4.41, 15.8], [-3.11, 3.26, 17.72], [-4.67, 1.52, 17.86], [-4.67, 4.62, 17.86], [-6.22, 5.97, 17.99], [-4.67, 4.8, 19.92], [-6.22, 3.07, 20.04], [-0.0, 6.16, 20.04], [-4.66, 1.33, 20.13], [-3.11, 0.15, 22.11], [-4.66, 4.6, 22.27], [-4.66, 1.53, 22.19], [-0.01, 2.89, 22.37], [-4.66, 1.6, 24.18], [-0.09, 6.12, 24.38], [-6.15, 2.93, 24.59], [-4.66, 4.47, 24.81], [-4.67, 2.59, 36.17], [-1.56, 2.59, 36.42], [-1.56, 2.59, 33.26], [-4.67, 2.59, 33.18], [-4.66, 2.59, 30.12], [-1.55, 2.63, 30.13], [-1.55, 3.01, 26.85], [-4.66, 2.18, 26.87], [-1.56, 5.69, 36.17], [-4.67, 5.69, 36.42], [-4.67, 5.69, 33.26], [-1.56, 5.69, 33.18], [-1.56, 5.7, 30.16], [-4.67, 5.67, 30.15], [-4.66, 5.22, 26.96], [-1.55, 6.04, 27.23]], "relaxed_positions_A": [[-1.56, 1.68, 6.82], [-3.11, 6.12, 6.78], [-3.12, 2.98, 6.95], [-1.56, 4.36, 7.04], [-3.11, 3.2, 8.94], [-1.56, 1.43, 9.09], [-1.56, 4.56, 9.09], [-3.11, 5.9, 9.22], [-1.56, 4.76, 11.17], [-3.11, 3.03, 11.29], [-3.11, 6.12, 11.28], [-1.56, 1.29, 11.41], [-3.11, 0.13, 13.33], [-1.56, 4.59, 13.47], [-1.56, 1.49, 13.47], [-3.11, 2.85, 13.6], [-1.56, 1.7, 15.53], [-3.11, 6.15, 15.66], [-3.11, 3.05, 15.66], [-1.56, 4.41, 15.8], [0.0, 3.26, 17.72], [-1.56, 1.52, 17.86], [-1.56, 4.62, 17.86], [-3.11, 5.97, 17.99], [-1.55, 4.82, 19.92], [-3.11, 3.07, 20.05], [-3.11, 6.17, 20.05], [-1.55, 1.33, 20.2], [-6.21, 0.17, 22.11], [-1.55, 4.59, 22.26], [-1.55, 1.53, 22.26], [-3.09, 2.89, 22.41], [-1.55, 1.64, 24.34], [-3.01, 6.09, 24.4], [-3.18, 2.93, 24.62], [-1.55, 4.17, 24.88], [-4.67, 1.68, 6.82], [-0.0, 6.12, 6.78], [-0.01, 2.98, 6.95], [-4.67, 4.36, 7.04], [-0.0, 3.2, 8.94], [-4.67, 1.43, 9.09], [-4.67, 4.56, 9.09], [-0.0, 5.9, 9.22], [-4.67, 4.76, 11.17], [-0.0, 3.03, 11.29], [-0.0, 6.12, 11.28], [-4.67, 1.29, 11.41], [-6.22, 0.13, 13.33], [-4.67, 4.59, 13.47], [-4.67, 1.49, 13.47], [-6.22, 2.85, 13.6], [-4.67, 1.7, 15.53], [-6.22, 6.15, 15.66], [-6.22, 3.05, 15.66], [-4.67, 4.41, 15.8], [-3.11, 3.26, 17.72], [-4.67, 1.52, 17.86], [-4.67, 4.62, 17.86], [-6.22, 5.97, 17.99], [-4.67, 4.82, 19.91], [-6.22, 3.07, 20.05], [0.0, 6.17, 20.05], [-4.67, 1.33, 20.15], [-3.12, 0.17, 22.11], [-4.66, 4.6, 22.3], [-4.66, 1.54, 22.22], [-0.02, 2.89, 22.41], [-4.66, 1.59, 24.21], [-0.09, 6.1, 24.4], [-6.15, 2.93, 24.62], [-4.66, 4.46, 24.79], [-4.67, 2.6, 36.25], [-1.56, 2.61, 36.5], [-1.55, 2.6, 33.35], [-4.66, 2.61, 33.27], [-4.66, 2.59, 30.2], [-1.55, 2.61, 30.16], [-1.55, 2.94, 26.87], [-4.66, 2.12, 26.85], [-1.56, 5.7, 36.25], [-4.67, 5.71, 36.5], [-4.66, 5.7, 33.35], [-1.55, 5.71, 33.27], [-1.55, 5.68, 30.23], [-4.66, 5.68, 30.18], [-4.66, 5.19, 26.98], [-1.55, 6.02, 27.26]], "largest_force_eV_per_A": 0.021}, "notes_on_the_results": {"warnings": ["GdSb has few states at its Fermi level, which its faces, strain or doping can therefore move, and it's calculated without spin–orbit coupling."]}, "run_times": ["structure search with the learned potential PET-MAD and D3 (88 atoms): 123 s on 16 vCPUs (Intel Xeon).", "r²SCAN+rVV10 potentials and edges of a bulk crystal in our DFT code (4 atoms): 4 s on 16 vCPUs (AMD EPYC).", "HSE06 band edges of a bulk crystal in our DFT code (4 atoms): 7 s on 16 vCPUs (AMD EPYC).", "r²SCAN+rVV10 relaxation of a slab in our DFT code, 2 runs (16 to 88 atoms): 66 to 1,240 s each on 16 vCPUs (AMD EPYC).", "r²SCAN+rVV10 single point of a slab in our DFT code (88 atoms): 618 s on 60 vCPUs (AMD EPYC).", "r²SCAN+rVV10 relaxation of a slab in our DFT code (72 atoms): 145 s on 16 vCPUs (AMD EPYC).", "r²SCAN+rVV10 single point of a slab in our DFT code (72 atoms): 331 s on 16 vCPUs (AMD EPYC).", "r²SCAN+rVV10 single point of a slab in our DFT code (16 atoms): 75 s on 16 vCPUs (AMD EPYC)."]}